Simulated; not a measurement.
{"material": "P3₁21 AlAsO₄(01-12) on P2/c InNbO₄(010)", "family": "junctions of semiconductors and insulators", "design": {"substrate": "InNbO4", "film": "AlAsO4", "fit": 1}, "method": "One abrupt interface between two stoichiometric slabs in vacuum, at 0 K, with the film strained to the substrate. Indices are on the axes of each space group's standard setting. Each crystal was relaxed beforehand in r²SCAN+rVV10 in VASP. The learned potential PET-MAD ranked its faces and endings, and with D3 chose the arrangement, and but for magnetic metals and some other magnets set the film's thinning and inner displacements and each slab's far face, which DFT holds as they are. r²SCAN+rVV10 in our DFT code (PAW, 480 eV, dipole correction) relaxed up to 6 Å on each side of the interface, and the same atoms of each slab alone, for up to three pairs of endings. The values are those of the pair with the highest work of separation less the cost of its two cuts, which is the potential's. That pair's bare film is then compared, by its shape, with a table, made once beforehand, of the substrates that this library's calculations relaxed for the same cut of its face. Here the most like of them lies clearly above the lowest in a cell that tiles this one, of those with no more paired anions. So the film is also started from that lowest slab, strained to fit, and relaxed and run in the same way as the search's. It ends 0.11 J/m² lower, so the work of separation, the film's bare levels and the dipole are that film's. The field that carries the film's band edges to the interface in the joined cell is still fitted with the search's own film. Band edges are those of the unstrained bulk crystals in HSE06, plus any spin–orbit shift, lined up by the atoms' potentials in each slab's middle, and followed to the interface along any field there. The spin–orbit shifts of InNbO₄ and AlAsO₄ are from r²SCAN in VASP.", "check_against_measurements": {"summary": "The valence offsets were compared with published measurements on 103 pairs, whatever face was measured, and the conduction offsets on 40, many of them derived from measured gaps. They were 0.91 and 0.93 eV off (root mean square). Half of the valence offsets were within 0.38 eV, but 19 missed by over 1 eV, and the worst by 3.9 eV. Sorted afterwards, those with a face that is said to be made neutral by a partly filled plane, or with a warning of a field, did no better than predicting no change, and those with a gap of over 6 eV were about 1.2 eV off. The work and the dipole are unchecked. About a fifth of the library was added after this comparison: most of its magnets, ordered alloys and semimetals, every crystal of over 24 atoms, and those with Pr, Nd or a noble gas.", "properties": {"valence offset": {"bar": "missed, with a mean error in a change of 0.92 eV, against a bar of 0.35 and 1.76 for predicting no change", "least_change_taken_as_resolved": "0.95 eV"}, "conduction offset": {"bar": "missed, with a mean error in a change of 0.70 eV, against a bar of 0.35 and 1.42 for predicting no change", "least_change_taken_as_resolved": "0.95 eV"}}}, "warnings": ["Nothing tests how far the two crystals would react in time, or whether this interface could be grown. Other faces, endings or oxygen contents can give very different values."], "caution": "Some of these results are doubtful; see the notes after them.", "substrate": {"formula": "InNbO4", "space_group": "P2/c", "lattice_lengths_A": [4.849, 5.783, 5.146], "face": "(010)", "cells_in_the_ending": 1, "outer_planes_before_relaxing": "O₂, In at 0.4 Å, Nb at 1.2 Å, O₂ at 1.6 Å", "on_the_relaxed_bare_face": "each element's outermost atom lies at a depth of 0.0 Å for O, 0.6 Å for In and 1.1 Å for Nb", "hse06_gap_eV": 4.83, "r2scan_rvv10_gap_without_spin_orbit_coupling_eV": 3.82, "spin_orbit_coupling_included": true, "bare_ionisation_energy_eV": 7.97, "bare_electron_affinity_eV": 3.15}, "film": {"formula": "AlAsO4", "space_group": "P3_121", "lattice_lengths_A": [4.959, 4.959, 11.207], "face": "(01-12)", "cells_in_the_ending": 1, "outer_planes_before_relaxing": "O₂, AlAsO₂ at 0.9 Å, AlAsO₄ at 1.4 Å, AlAsO₂ at 1.8 Å", "on_the_relaxed_bare_face": "each element's outermost atom lies at a depth of 0.0 Å for O, 1.1 Å for Al and 1.1 Å for As", "note": "The lattice lengths are the unstrained crystal's, and the bare levels the strained film's.", "hse06_gap_eV": 6.23, "r2scan_rvv10_gap_without_spin_orbit_coupling_eV": 4.91, "spin_orbit_coupling_included": true, "bare_ionisation_energy_eV": 9.25, "bare_electron_affinity_eV": 3.02}, "fit": "1 cell of AlAsO₄(01-12) on 3 of InNbO₄(010), with [2-1-10] along [001], in 74.9 Å² and 252 atoms; the film is strained by +4.4% and +2.4% in the plane and −1.4% along its normal", "values": {"valence_offset_eV": -0.08, "conduction_offset_eV": 1.32, "work_of_separation_J_per_m2": 1.21, "shortest_distance_across_A": 1.89, "interface_dipole_eV": 1.19, "alignment": "between types I and II, as the two valence edges are nearly level"}, "standard_errors": {}, "definitions": {"valence_offset_eV": "The film's valence edge less the substrate's.", "conduction_offset_eV": "The film's conduction edge less the substrate's.", "work_of_separation_J_per_m2": "The energy to part the interface into two relaxed slabs, with the film still strained.", "shortest_distance_across_A": "The shortest distance between an atom of the substrate and one of the film.", "interface_dipole_eV": "How far joining raises the film's levels against the substrate's, from where a common vacuum level puts them."}, "search": ["the learned potential PET-MAD, with D3's dispersion, relaxed 32 placings, and has a work of separation of 1.26 J/m² for this one, against its own bare slabs", "InNbO₄ ends, before relaxing and in one cell of its face, in O₂, In at 0.4 Å, Nb at 1.2 Å, O₂ at 1.6 Å", "AlAsO₄ ends, before relaxing and in one cell of its face, in O₂, AlAsO₂ at 0.9 Å, AlAsO₄ at 1.4 Å, AlAsO₂ at 1.8 Å", "AlAsO₄ is chiral, and the search may have laid it in either hand"], "other_endings": [], "bonding": "shortest distance across 1.89 Å (Al–O, the film's atom first); contacts within 1.17 times their covalent radii and 0.7 Å of both atoms' shortest: Al–O 6.7 per nm² at 1.89–2.04 Å, O–In 8.0 per nm² at 2.13–2.34 Å", "structure": {"cell_A": [[0.092, 5.145, 0.0], [-14.548, 0.0, 0.0], [0.0, 0.0, 56.0]], "symbols": "O O In Nb O O O O Nb In O O O O In Nb O O O O Nb In O O O O In Nb O O O O Nb In O O O O In Nb O O O O Nb In O O O O In Nb O O O O Nb In O O O O In Nb O O O O Nb In O O O O In Nb O O O O Nb In O O O O In Nb O O O O Nb In O O O O In Nb O O O O Nb In O O O O In Nb O O O O Nb In O O O O In Nb O O O O Nb In O O O O In Nb O O O O Nb In O O O O O O Al As O O Al As O O As Al O O O O O O O O Al As O O Al As O O As Al O O O O O O O O Al As O O Al As O O As Al O O O O O O O O Al As O O Al As O O As Al O O O O O O O O Al As O O Al As O O As Al O O O O O O O O Al As O O Al As O O As Al O O O O", "substrate_atoms": 144, "positions_from_the_learned_potential_A": [[-8.4, 2.28, 7.25], [-6.11, 0.3, 7.25], [-4.78, 3.87, 7.84], [-7.26, 1.29, 8.35], [-8.25, 4.9, 8.91], [-6.17, 2.83, 8.91], [-6.21, 0.29, 10.05], [-8.29, 2.29, 10.05], [-7.2, 3.86, 10.54], [-4.83, 1.29, 11.29], [-5.96, 3.07, 11.69], [-8.45, 4.65, 11.69], [-8.49, 2.07, 13.03], [-6.01, 0.51, 13.03], [-4.78, 3.86, 13.41], [-7.25, 1.29, 14.21], [-8.23, 4.83, 14.66], [-6.18, 2.89, 14.66], [-6.22, 0.31, 15.83], [-8.28, 2.26, 15.83], [-7.2, 3.86, 16.28], [-4.83, 1.29, 17.08], [-5.96, 3.08, 17.46], [-8.45, 4.64, 17.46], [-8.49, 2.07, 18.82], [-6.01, 0.51, 18.82], [-4.78, 3.86, 19.19], [-7.25, 1.29, 20.0], [-8.23, 4.83, 20.44], [-6.18, 2.89, 20.44], [-6.22, 0.31, 21.62], [-8.28, 2.26, 21.62], [-7.2, 3.86, 22.06], [-4.83, 1.29, 22.87], [-5.96, 3.08, 23.24], [-8.45, 4.64, 23.24], [-8.5, 2.06, 24.62], [-6.02, 0.5, 24.59], [-4.8, 3.86, 24.98], [-7.24, 1.29, 25.79], [-8.24, 4.83, 26.29], [-6.18, 2.88, 26.23], [-6.2, 0.26, 27.34], [-8.23, 2.27, 27.46], [-7.21, 3.88, 27.92], [-4.75, 1.2, 28.58], [-5.84, 3.06, 29.0], [-8.46, 4.7, 29.12], [-3.55, 2.28, 7.25], [-1.26, 0.3, 7.25], [0.06, 3.87, 7.84], [-2.41, 1.29, 8.35], [-3.4, 4.9, 8.91], [-1.32, 2.83, 8.91], [-1.36, 0.29, 10.05], [-3.44, 2.29, 10.05], [-2.35, 3.86, 10.54], [-14.52, 1.29, 11.29], [-1.11, 3.07, 11.69], [-3.6, 4.65, 11.69], [-3.64, 2.07, 13.03], [-1.16, 0.51, 13.03], [0.07, 3.86, 13.41], [-2.4, 1.29, 14.21], [-3.38, 4.83, 14.66], [-1.33, 2.89, 14.66], [-1.37, 0.31, 15.83], [-3.43, 2.26, 15.83], [-2.36, 3.86, 16.28], [0.02, 1.29, 17.08], [-1.11, 3.08, 17.46], [-3.6, 4.64, 17.46], [-3.64, 2.07, 18.82], [-1.16, 0.51, 18.82], [0.07, 3.86, 19.19], [-2.4, 1.29, 20.0], [-3.38, 4.83, 20.44], [-1.33, 2.89, 20.44], [-1.37, 0.31, 21.62], [-3.43, 2.26, 21.62], [-2.36, 3.86, 22.06], [0.02, 1.29, 22.87], [-1.11, 3.08, 23.24], [-3.6, 4.64, 23.24], [-3.68, 2.07, 24.6], [-1.17, 0.49, 24.6], [-14.46, 3.85, 24.96], [-2.39, 1.3, 25.75], [-3.42, 4.85, 26.26], [-1.36, 2.9, 26.19], [-1.45, 0.35, 27.4], [-3.43, 2.28, 27.38], [-2.42, 3.88, 27.86], [-14.48, 1.33, 28.48], [-1.02, 3.19, 28.94], [-3.66, 4.53, 29.15], [-13.25, 2.28, 7.25], [-10.96, 0.3, 7.25], [-9.63, 3.87, 7.84], [-12.1, 1.29, 8.35], [-13.1, 4.9, 8.91], [-11.01, 2.83, 8.91], [-11.06, 0.29, 10.05], [-13.14, 2.29, 10.05], [-12.05, 3.86, 10.54], [-9.68, 1.29, 11.29], [-10.81, 3.07, 11.69], [-13.3, 4.65, 11.69], [-13.34, 2.07, 13.03], [-10.86, 0.51, 13.03], [-9.63, 3.86, 13.41], [-12.1, 1.29, 14.21], [-13.08, 4.83, 14.66], [-11.03, 2.89, 14.66], [-11.07, 0.31, 15.83], [-13.13, 2.26, 15.83], [-12.05, 3.86, 16.28], [-9.68, 1.29, 17.08], [-10.81, 3.08, 17.46], [-13.3, 4.64, 17.46], [-13.34, 2.07, 18.82], [-10.86, 0.51, 18.82], [-9.63, 3.86, 19.19], [-12.1, 1.29, 20.0], [-13.08, 4.83, 20.44], [-11.03, 2.89, 20.44], [-11.07, 0.31, 21.62], [-13.13, 2.26, 21.62], [-12.05, 3.86, 22.06], [-9.68, 1.29, 22.87], [-10.81, 3.08, 23.24], [-13.3, 4.64, 23.24], [-13.35, 2.07, 24.53], [-10.82, 0.51, 24.58], [-9.6, 3.87, 24.97], [-12.1, 1.3, 25.72], [-13.1, 4.89, 26.16], [-11.03, 2.92, 26.16], [-11.12, 0.36, 27.39], [-13.18, 2.33, 27.21], [-12.03, 3.86, 27.8], [-9.7, 1.32, 28.68], [-10.85, 3.02, 28.89], [-13.45, 4.55, 28.92], [-4.48, 0.01, 48.41], [-12.38, 4.01, 48.75], [-7.12, 4.8, 47.8], [-14.44, 2.33, 47.84], [-10.3, 1.93, 46.63], [-3.23, 4.45, 47.36], [-1.93, 0.22, 47.37], [-9.04, 2.89, 47.36], [-5.7, 0.24, 47.1], [-13.07, 3.27, 47.5], [-2.76, 2.85, 47.51], [-9.87, 0.32, 47.1], [-8.5, 4.41, 46.94], [-1.35, 1.85, 47.06], [-11.96, 2.21, 46.66], [-4.41, 4.51, 46.07], [-13.54, 4.29, 46.2], [-6.13, 1.61, 46.06], [-8.06, 4.38, 45.32], [-1.01, 1.8, 45.33], [-9.94, 2.25, 44.69], [-2.52, 4.87, 44.46], [-13.09, 4.35, 44.54], [-5.8, 1.69, 44.39], [-4.46, 2.63, 44.09], [-11.69, 0.2, 44.3], [-8.51, 3.28, 44.06], [-1.33, 0.74, 44.08], [-5.56, 0.17, 43.73], [-12.58, 2.79, 43.87], [-11.33, 1.72, 43.71], [-4.02, 4.31, 43.72], [0.07, 4.93, 43.64], [-7.17, 2.29, 43.61], [-1.7, 1.71, 42.79], [-8.9, 4.31, 42.74], [-10.92, 1.74, 42.08], [-3.55, 4.27, 42.03], [-12.64, 4.89, 41.19], [-5.3, 2.32, 41.16], [-1.24, 1.74, 41.1], [-8.48, 4.32, 41.11], [-7.2, 0.11, 40.87], [-14.37, 2.74, 40.87], [-11.3, 0.69, 40.73], [-3.98, 3.3, 40.73], [-8.17, 2.77, 40.6], [-0.86, 0.12, 40.58], [-13.97, 4.29, 40.35], [-6.75, 1.73, 40.36], [-2.67, 2.36, 40.27], [-9.82, 4.86, 40.25], [-4.34, 4.29, 39.43], [-11.64, 1.74, 39.38], [-13.57, 4.31, 38.72], [-6.29, 1.7, 38.67], [-0.83, 2.32, 37.83], [-7.95, 4.89, 37.8], [-3.89, 4.31, 37.74], [-11.22, 1.75, 37.74], [-9.84, 2.69, 37.51], [-2.56, 0.17, 37.51], [-13.95, 3.26, 37.37], [-6.72, 0.72, 37.37], [-10.91, 0.19, 37.23], [-3.5, 2.69, 37.22], [-2.16, 1.72, 36.99], [-9.4, 4.31, 37.0], [-5.31, 4.93, 36.91], [-12.56, 2.29, 36.89], [-7.08, 1.71, 36.07], [-14.28, 4.31, 36.02], [-1.76, 1.74, 35.36], [-8.94, 4.27, 35.31], [-3.29, 4.74, 34.53], [-10.53, 2.26, 34.64], [-6.48, 1.8, 34.42], [-13.74, 4.33, 34.44], [-12.42, 0.09, 34.4], [-5.08, 2.84, 34.28], [-2.03, 0.61, 34.06], [-9.3, 3.24, 34.01], [-13.42, 2.75, 33.98], [-6.0, 0.24, 33.8], [-4.64, 4.31, 33.63], [-12.02, 1.72, 33.91], [-7.92, 2.39, 33.6], [-0.45, 4.99, 33.56], [-9.84, 3.86, 32.54], [-2.62, 1.35, 32.6], [-4.17, 4.28, 32.0], [-11.6, 1.62, 32.23], [-6.07, 2.58, 31.57], [-13.18, 4.63, 31.46], [-9.11, 4.24, 30.91], [-2.05, 1.81, 31.12], [-1.0, 3.08, 31.46], [-8.04, 0.22, 31.72], [-4.85, 3.61, 30.51], [-12.24, 0.74, 30.98], [-1.17, 0.57, 30.27], [-8.44, 2.42, 30.31], [-7.14, 1.43, 30.97], [-0.01, 4.1, 30.37], [-10.74, 0.15, 30.29], [-3.49, 2.19, 30.24], [-13.08, 1.85, 30.02], [-6.07, 0.4, 30.06]], "relaxed_positions_A": [[-8.4, 2.28, 7.25], [-6.11, 0.3, 7.25], [-4.78, 3.87, 7.84], [-7.26, 1.29, 8.35], [-8.25, 4.9, 8.91], [-6.17, 2.83, 8.91], [-6.21, 0.29, 10.05], [-8.29, 2.29, 10.05], [-7.2, 3.86, 10.54], [-4.83, 1.29, 11.29], [-5.96, 3.07, 11.69], [-8.45, 4.65, 11.69], [-8.49, 2.07, 13.03], [-6.01, 0.51, 13.03], [-4.78, 3.86, 13.41], [-7.25, 1.29, 14.21], [-8.23, 4.83, 14.66], [-6.18, 2.89, 14.66], [-6.22, 0.31, 15.83], [-8.28, 2.26, 15.83], [-7.2, 3.86, 16.28], [-4.83, 1.29, 17.08], [-5.96, 3.08, 17.46], [-8.45, 4.64, 17.46], [-8.49, 2.07, 18.82], [-6.01, 0.51, 18.82], [-4.78, 3.86, 19.19], [-7.25, 1.29, 20.0], [-8.23, 4.83, 20.44], [-6.18, 2.89, 20.44], [-6.22, 0.31, 21.62], [-8.28, 2.26, 21.62], [-7.2, 3.86, 22.06], [-4.83, 1.29, 22.87], [-5.96, 3.08, 23.24], [-8.45, 4.64, 23.24], [-8.49, 2.06, 24.62], [-6.03, 0.5, 24.59], [-4.8, 3.86, 24.98], [-7.24, 1.29, 25.8], [-8.25, 4.83, 26.3], [-6.18, 2.88, 26.25], [-6.2, 0.26, 27.34], [-8.23, 2.27, 27.46], [-7.21, 3.87, 27.91], [-4.75, 1.2, 28.59], [-5.84, 3.07, 29.01], [-8.46, 4.7, 29.12], [-3.55, 2.28, 7.25], [-1.26, 0.3, 7.25], [0.06, 3.87, 7.84], [-2.41, 1.29, 8.35], [-3.4, 4.9, 8.91], [-1.32, 2.83, 8.91], [-1.36, 0.29, 10.05], [-3.44, 2.29, 10.05], [-2.35, 3.86, 10.54], [-14.52, 1.29, 11.29], [-1.11, 3.07, 11.69], [-3.6, 4.65, 11.69], [-3.64, 2.07, 13.03], [-1.16, 0.51, 13.03], [0.07, 3.86, 13.41], [-2.4, 1.29, 14.21], [-3.38, 4.83, 14.66], [-1.33, 2.89, 14.66], [-1.37, 0.31, 15.83], [-3.43, 2.26, 15.83], [-2.36, 3.86, 16.28], [0.02, 1.29, 17.08], [-1.11, 3.08, 17.46], [-3.6, 4.64, 17.46], [-3.64, 2.07, 18.82], [-1.16, 0.51, 18.82], [0.07, 3.86, 19.19], [-2.4, 1.29, 20.0], [-3.38, 4.83, 20.44], [-1.33, 2.89, 20.44], [-1.37, 0.31, 21.62], [-3.43, 2.26, 21.62], [-2.36, 3.86, 22.06], [0.02, 1.29, 22.87], [-1.11, 3.08, 23.24], [-3.6, 4.64, 23.24], [-3.67, 2.07, 24.6], [-1.17, 0.49, 24.6], [-14.46, 3.84, 24.97], [-2.4, 1.3, 25.75], [-3.43, 4.85, 26.27], [-1.36, 2.9, 26.2], [-1.44, 0.35, 27.4], [-3.44, 2.28, 27.38], [-2.41, 3.88, 27.85], [-14.47, 1.34, 28.49], [-1.02, 3.18, 28.94], [-3.65, 4.53, 29.14], [-13.25, 2.28, 7.25], [-10.96, 0.3, 7.25], [-9.63, 3.87, 7.84], [-12.1, 1.29, 8.35], [-13.1, 4.9, 8.91], [-11.01, 2.83, 8.91], [-11.06, 0.29, 10.05], [-13.14, 2.29, 10.05], [-12.05, 3.86, 10.54], [-9.68, 1.29, 11.29], [-10.81, 3.07, 11.69], [-13.3, 4.65, 11.69], [-13.34, 2.07, 13.03], [-10.86, 0.51, 13.03], [-9.63, 3.86, 13.41], [-12.1, 1.29, 14.21], [-13.08, 4.83, 14.66], [-11.03, 2.89, 14.66], [-11.07, 0.31, 15.83], [-13.13, 2.26, 15.83], [-12.05, 3.86, 16.28], [-9.68, 1.29, 17.08], [-10.81, 3.08, 17.46], [-13.3, 4.64, 17.46], [-13.34, 2.07, 18.82], [-10.86, 0.51, 18.82], [-9.63, 3.86, 19.19], [-12.1, 1.29, 20.0], [-13.08, 4.83, 20.44], [-11.03, 2.89, 20.44], [-11.07, 0.31, 21.62], [-13.13, 2.26, 21.62], [-12.05, 3.86, 22.06], [-9.68, 1.29, 22.87], [-10.81, 3.08, 23.24], [-13.3, 4.64, 23.24], [-13.34, 2.08, 24.52], [-10.83, 0.51, 24.58], [-9.6, 3.87, 24.97], [-12.1, 1.3, 25.73], [-13.11, 4.89, 26.17], [-11.03, 2.92, 26.17], [-11.12, 0.36, 27.4], [-13.18, 2.33, 27.22], [-12.03, 3.86, 27.81], [-9.7, 1.32, 28.69], [-10.85, 3.02, 28.9], [-13.44, 4.55, 28.93], [-4.48, 0.01, 48.4], [-12.37, 4.02, 48.74], [-7.12, 4.81, 47.79], [-14.44, 2.34, 47.83], [-10.29, 1.93, 46.62], [-3.23, 4.45, 47.35], [-1.92, 0.22, 47.37], [-9.04, 2.89, 47.35], [-5.7, 0.24, 47.1], [-13.06, 3.28, 47.49], [-2.76, 2.86, 47.51], [-9.87, 0.32, 47.09], [-8.5, 4.42, 46.93], [-1.34, 1.86, 47.05], [-11.96, 2.21, 46.65], [-4.4, 4.52, 46.06], [-13.54, 4.29, 46.19], [-6.13, 1.61, 46.05], [-8.05, 4.39, 45.31], [-1.0, 1.81, 45.32], [-9.94, 2.26, 44.69], [-2.51, 4.88, 44.45], [-13.09, 4.35, 44.54], [-5.79, 1.69, 44.38], [-4.45, 2.63, 44.08], [-11.68, 0.2, 44.29], [-8.5, 3.28, 44.06], [-1.33, 0.75, 44.08], [-5.56, 0.18, 43.73], [-12.57, 2.8, 43.87], [-11.32, 1.72, 43.71], [-4.01, 4.31, 43.72], [0.07, 4.94, 43.63], [-7.17, 2.29, 43.6], [-1.69, 1.72, 42.78], [-8.9, 4.32, 42.73], [-10.92, 1.75, 42.07], [-3.55, 4.28, 42.02], [-12.63, 4.89, 41.19], [-5.3, 2.33, 41.16], [-1.24, 1.75, 41.09], [-8.48, 4.33, 41.1], [-7.19, 0.12, 40.87], [-14.36, 2.75, 40.87], [-11.3, 0.7, 40.73], [-3.98, 3.3, 40.73], [-8.17, 2.77, 40.59], [-0.85, 0.12, 40.57], [-13.97, 4.29, 40.34], [-6.75, 1.74, 40.35], [-2.67, 2.36, 40.27], [-9.82, 4.87, 40.24], [-4.34, 4.29, 39.42], [-11.64, 1.74, 39.37], [-13.56, 4.32, 38.71], [-6.29, 1.7, 38.66], [-0.82, 2.32, 37.82], [-7.94, 4.9, 37.79], [-3.89, 4.32, 37.73], [-11.22, 1.75, 37.74], [-9.84, 2.69, 37.51], [-2.55, 0.17, 37.51], [-13.95, 3.27, 37.36], [-6.72, 0.73, 37.36], [-10.91, 0.2, 37.23], [-3.5, 2.69, 37.21], [-2.16, 1.72, 36.98], [-9.4, 4.31, 36.99], [-5.31, 4.94, 36.91], [-12.55, 2.29, 36.88], [-7.08, 1.72, 36.06], [-14.28, 4.32, 36.01], [-1.75, 1.75, 35.35], [-8.93, 4.28, 35.3], [-3.28, 4.74, 34.53], [-10.53, 2.26, 34.65], [-6.48, 1.81, 34.42], [-13.74, 4.33, 34.44], [-12.42, 0.09, 34.4], [-5.09, 2.85, 34.28], [-2.03, 0.6, 34.07], [-9.31, 3.24, 34.01], [-13.43, 2.75, 33.98], [-6.0, 0.26, 33.78], [-4.64, 4.32, 33.63], [-12.02, 1.72, 33.92], [-7.92, 2.38, 33.59], [-0.44, 4.99, 33.55], [-9.85, 3.87, 32.54], [-2.63, 1.36, 32.62], [-4.17, 4.27, 32.01], [-11.6, 1.62, 32.24], [-6.07, 2.57, 31.58], [-13.18, 4.63, 31.47], [-9.11, 4.23, 30.92], [-2.05, 1.81, 31.13], [-0.99, 3.07, 31.46], [-8.04, 0.22, 31.73], [-4.84, 3.6, 30.52], [-12.24, 0.74, 30.99], [-1.18, 0.57, 30.28], [-8.44, 2.42, 30.32], [-7.14, 1.42, 30.98], [-0.02, 4.11, 30.38], [-10.74, 0.14, 30.29], [-3.48, 2.19, 30.25], [-13.07, 1.85, 30.03], [-6.08, 0.4, 30.06]], "largest_force_eV_per_A": 0.015}, "notes_on_the_results": {"warnings": ["The joined cell has rearranged, moving an atom of O in AlAsO₄ by 1.7 Å, and another search could end elsewhere.", "The crystals have begun to react or mix, and the values include that. These atoms have lost at least half of their shortest bonds to their own crystal, and are bonded to the other: 1 O of AlAsO₄ (from Al to In).", "Alone, the slab of AlAsO₄ has rearranged, moving an atom of O by 2.2 Å. Its bare levels are that slab's, and the work is measured against it.", "The joined cell is the search's own, and wasn't started again from the lower bare film, so it may not be the lowest. A lower one would have a higher work, and could have another line-up and dipole.", "The comparison with measurements had each search's own bare slabs and joined cell, so it doesn't test a work that is found this way.", "The comparison with measurements had no search of the whole zone, and took every spin–orbit shift from r²SCAN, so it doesn't test how the edges of InNbO₄ are found here."]}, "run_times": ["structure search with the learned potential PET-MAD and D3 (252 atoms): 1,189 s on 16 vCPUs (AMD EPYC).", "r²SCAN+rVV10 potentials and edges of a bulk crystal in our DFT code, 2 runs (12 to 18 atoms): 7 to 13 s each on 16 vCPUs (AMD EPYC, Intel Xeon).", "HSE06 band edges of a bulk crystal in our DFT code, 2 runs (12 to 18 atoms): 10 to 14 s each on 16 vCPUs (AMD EPYC).", "r²SCAN+rVV10 relaxation of a slab in our DFT code, 3 runs (108 to 252 atoms): 112 to 484 s each on 16 vCPUs (AMD EPYC).", "r²SCAN+rVV10 single point of a slab in our DFT code, 3 runs (108 to 252 atoms): 49 to 301 s each on 16 vCPUs (AMD EPYC).", "r²SCAN+rVV10 relaxation of the film that starts from the table's slab in our DFT code (108 atoms): 322 s on 16 vCPUs (Intel Xeon).", "r²SCAN+rVV10 single point of the film that starts from the table's slab in our DFT code (108 atoms): 76 s on 16 vCPUs (Intel Xeon).", "HSE06 band edges of InNbO₄, at listed points and over the zone, in our DFT code (12 atoms): 20 s on 16 vCPUs (Intel Xeon).", "HSE06 band edges of AlAsO₄, at listed points and over the zone, in our DFT code (18 atoms): 19 s on 16 vCPUs (AMD EPYC)."]}